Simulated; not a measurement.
{"formula": "Ta2Ru5As", "space_group": "Pbam", "property": "plasma frequency and Fermi velocity", "method": {"name": "r²SCAN", "program": "The DFT code and BoltzTraP2 26.3.1", "known_error": "In our tests on 28 metals, its plasma frequencies missed the measured ones by 13% in the median and were mostly too high, most of all in the magnets Fe and FeSn, at 1.7 and 2.6 times the measured."}, "notes": ["BoltzTraP2 interpolated the bands from 165 irreducible k-points. The sums over the Fermi surface are at 300 K, without spin–orbit coupling. The plasma frequency is Drude's, unscreened. All electrons are taken to have one mean free path λ, which isn't calculated. Correlations that make electrons heavier are left out."], "structure": {"cell": {"a": 5.421, "b": 10.609, "c": 4.046}, "sites": [["Ta", "4g", 0.1631, 0.1434, 0], ["Ru", "2b", 0, 0, 0.5], ["Ru", "4g", 0.1775, 0.3942, 0], ["Ru", "4h", 0.0825, 0.7492, 0.5], ["As", "2d", 0, 0.5, 0.5]], "relaxed_in": "r²SCAN", "starting_structure": "a guess, made by putting other elements into another crystal's structure, and relaxing or resizing it with learned potentials"}, "values": {"plasma_frequency_eV": 2.53, "rms_fermi_velocity_1e5_m_per_s": 3.28, "resistivity_times_mean_free_path_1e-16_ohm_m2": 26.4, "lowest_plasma_frequency_eV": 2.19, "highest_plasma_frequency_eV": 2.82, "resistivity_times_mean_free_path_along_best_axis_1e-16_ohm_m2": 22.1, "resistivity_times_mean_free_path_along_worst_axis_1e-16_ohm_m2": 31.5}, "ground_state": {"method": "r²SCAN", "program": "dft", "energy_above_hull_meV_per_atom": 0, "magnetic_order": "none"}, "notes_on_the_results": {"notes": ["The plasma frequency is 2.82 eV along c, 2.55 along a and 2.19 along b, with a root mean square of 2.53. On their own k-mesh, these sums have 0.33 states per eV and atom at the Fermi level.", "The resistivity times λ is 22.1 × 10⁻¹⁶ Ω m² along c, 27.3 along a and 31.5 along b, with a harmonic mean of 26.4."]}, "run_times": {"this_property": ["r²SCAN single point with band energies, 3 runs (16 atoms, 192 k-points): from 16 s (bands at 64 k-points) to 43 s (bands at 320 k-points) on 16 vCPUs, summing to 87 s.", "BoltzTraP2, band interpolation and Boltzmann transport, 2 runs (16 atoms, 10 bands): 2 s (64 irreducible k-points) and 3 s (165 irreducible k-points) on 4 vCPUs (AMD EPYC).", "Together these used 24 vCPU-minutes."]}}